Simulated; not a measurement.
{"formula": "Ti2V3Ru", "space_group": "R-3m", "property": "orbital make-up of the electronic states", "method": {"name": "r²SCAN, with Löwdin's projections of the states", "program": "our DFT code", "known_error": "In our tests on 61 crystals, our DFT code and VASP agreed within 0.05 eV on a centre and 1 point on a share nine times in ten, but another choice of orbitals often changes a share by 10 to 60% of itself, and typically moves a centre by 0.1 eV, or by 0.3 for an early metal's d and 0.7 for a metal's p."}, "notes": ["Our DFT code projects the states on free atoms' orbitals, made orthogonal by Löwdin's method, and our own script averages over energy, so counts and shares are approximate.", "A shell's centre is the mean energy of the middle 80% of its filled states, over all its element's atoms, and its marks are the means around their 10% and 90% points. Its count includes its share of the bonds, so a formally empty shell has one too.", "Energies are from the Fermi level, and states are counted down to −12 eV, or −17 for Ti 3d and V 3d. A shell may have gaps between its marks, so its centre is a mean and needn't be a level. Weight in a distant band can pull a mark far out, and the centre too.", "Densities of states are of both spins, and are converged to about 5%, except beside narrow peaks and in dips. Those at the Fermi level are averaged over about 0.1 eV, so beside a steep edge they take in its tail.", "The rest of the states lies in shells that aren't named, such as most elements' outer s, or in no orbital, as between the atoms. Most metals' empty p shells aren't projected on, so their neighbours' counts and shares take in part of that weight."], "structure": {"cell": {"a": 5.034, "c": 12.107}, "sites": [["Ti", "6c", 0, 0, 0.3752], ["V", "9d", 0.5, 0, 0.5], ["Ru", "3a", 0, 0, 0]], "relaxed_in": "r²SCAN", "starting_structure": "a guess, made by putting other elements into a known structure and scaling its cell"}, "values": {"filled_shells": {"Ti 3d": {"electrons_per_atom": 2.8, "centre_eV": -1.03, "lower_mark_eV": -3.1, "upper_mark_eV": -0.2}, "V 3d": {"electrons_per_atom": 4.0, "centre_eV": -1.35, "lower_mark_eV": -3.5, "upper_mark_eV": -0.3}, "Ru 4d": {"electrons_per_atom": 7.3, "centre_eV": -2.97, "lower_mark_eV": -4.0, "upper_mark_eV": -1.6}}, "states_at_the_fermi_level_per_eV_per_atom": 0.61, "mean_states_per_eV_per_atom_in_ranges_from_the_fermi_level": {"−1.5 to 0 eV": 1.55, "−0.3 to 0 eV": 1.61, "0 to 0.3 eV": 0.43, "0 to 1.5 eV": 0.96}, "shares_at_the_fermi_level_percent": {"V 3d": 42, "Ti 3d": 35, "Ru 4d": 4, "the rest": 19}, "states_at_the_fermi_level_per_eV_per_atom_of_its_element": {"Ti 3d": 0.63, "V 3d": 0.52, "Ru 4d": 0.14}}, "ground_state": {"method": "r²SCAN", "program": "our DFT code", "energy_above_hull_meV_per_atom": 32, "magnetic_order": "none"}, "notes_on_the_results": {"notes": ["Within 1.5 eV of the Fermi level the density of states, per eV and atom and averaged over about 0.1 eV, is highest (2.65) at −0.35 eV. It stays above half of that from −0.68 to −0.12 eV. Within 1.5 eV of the Fermi level it is lowest (0.38) at +0.30 eV."]}, "run_times": {"this_property": ["Our DFT code, r²SCAN single point with density of states (6 atoms, 9×9×9 k-mesh, 16×16×16 k-mesh for the density of states): 12 s on 16 vCPUs (Intel Xeon)."]}}